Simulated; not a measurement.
{"property": "segregation of a dopant, solute or vacancy to a planar fault", "host": "GaN", "host_structure": "wurtzite", "fault": "I1 stacking fault on (0 0 0 1)", "guest": "Ti on a site of Ga, at a charge of +1", "series": ["Guests on sites of Ga at the I1 stacking fault on (0 0 0 1) in wurtzite GaN"], "definition": "A segregation energy is that of the cell with the guest at a site, less that with it at the reference, 11.3 Å from the fault's middle. A negative one means that the fault binds the guest. The cell has a uniform background of opposite charge, and no free carriers. The record is for this charge alone, which needn't be the stable one. The fault is polar: in r²SCAN an electron's potential energy steps by −0.092 eV across it, as the height rises towards the cation face. So a positive guest lies 0.092 eV higher anywhere above the fault, until free carriers screen the step. Its energies are shifted to count from the crystal on the other side, with the repeated cell's own field taken out. Every method takes r²SCAN's step, so they agree more than they otherwise would.", "method": "r²SCAN, with plane waves and PAW, in a fixed periodic cell of 216 sites, in which the faults lie 23 Å apart and the guest 11.0 Å from its images. The learned potential PET-MAD, which knows no charge, relaxed 24 starts, with the guest or its neighbours pushed off each site. r²SCAN relaxed every atom, from each ideal site, shaken and without symmetry. The plane waves faded out smoothly about a cutoff of 510 eV, with Gaussian smearing of 0.01 eV, and energies are taken to zero width. The k-mesh was 2×2×1, shifted off Γ. The DFT code's search for lower electronic states ran on each final structure, and included magnetic ones. HSE06 and PBEsol repeated the main sites as single points on r²SCAN's structures, at 480 and 480 eV. The structures were scaled by 1.000 for PBEsol, which brings the pure host to that functional's own volume. There is no spin–orbit coupling, and no vibration or temperature. Neighbours are listed out to 2.37 Å, or to 1.22 times the nearest one's distance if that is more.", "known_errors": "No segregation energy has been checked against a measurement. Wider or longer cells moved ten guests' energies by 0.003 eV (3%) on average, and at most by 0.019. A search with about three times the starts, and harder shakes, changed one of 32 cases drawn at random by over 0.01 eV: an interstitial H, by 0.08. None of those guests had a lone pair.", "segregation_energy_on_the_site_nearest_the_fault's_middle_eV": {"r2SCAN": 0.033, "HSE06": 0.031, "PBEsol": 0.038}, "agreement": "The methods agree on the sign. They span 0.007, or 21% of their mean size.", "lowest_site_near_the_fault": {"height_ang": -3.57, "segregation_energy_eV": {"r2SCAN": 0.004, "HSE06": 0.001, "PBEsol": 0.007}}, "sites": [{"height_ang": -0.98, "segregation_energy_eV": {"r2SCAN": 0.033, "HSE06": 0.031, "PBEsol": 0.038}, "r2SCAN": {"without_the_guest": {"stacking": "cubic", "neighbours_ang": "3 N at 1.946, 1 N at 1.955", "bader_charge_e": 1.66}, "neighbours_ang": "3 N at 1.926, 1 N at 1.937", "move_off_the_site_ang": 0.03, "bader_charge_e": 2.05, "gap_on_a_mesh_that_misses_the_band_edges_eV": 2.85}}, {"height_ang": 1.62, "segregation_energy_eV": {"r2SCAN": 0.123, "HSE06": 0.12, "PBEsol": 0.117}, "r2SCAN": {"without_the_guest": {"stacking": "hexagonal", "neighbours_ang": "3 N at 1.947, 1 N at 1.953", "bader_charge_e": 1.66}, "neighbours_ang": "4 N at 1.927", "move_off_the_site_ang": 0.0, "bader_charge_e": 2.05, "gap_on_a_mesh_that_misses_the_band_edges_eV": 2.82}}, {"height_ang": -3.57, "segregation_energy_eV": {"r2SCAN": 0.004, "HSE06": 0.001, "PBEsol": 0.007}, "r2SCAN": {"without_the_guest": {"stacking": "hexagonal", "neighbours_ang": "3 N at 1.946, 1 N at 1.953", "bader_charge_e": 1.67}, "neighbours_ang": "4 N at 1.929", "move_off_the_site_ang": 0.03, "bader_charge_e": 2.05, "gap_on_a_mesh_that_misses_the_band_edges_eV": 2.89}}, {"height_ang": 4.21, "segregation_energy_eV": {"r2SCAN": 0.098}, "r2SCAN": {"without_the_guest": {"stacking": "hexagonal", "neighbours_ang": "3 N at 1.946, 1 N at 1.953", "bader_charge_e": 1.67}, "neighbours_ang": "4 N at 1.929", "move_off_the_site_ang": 0.02, "bader_charge_e": 2.05, "gap_on_a_mesh_that_misses_the_band_edges_eV": 2.8}}, {"height_ang": 9.39, "segregation_energy_eV": {"r2SCAN": 0.093}, "r2SCAN": {"without_the_guest": {"stacking": "hexagonal", "neighbours_ang": "3 N at 1.946, 1 N at 1.953", "bader_charge_e": 1.67}, "neighbours_ang": "4 N at 1.929", "move_off_the_site_ang": 0.03, "bader_charge_e": 2.05, "gap_on_a_mesh_that_misses_the_band_edges_eV": 2.83}}, {"height_ang": -11.35, "role": "the reference", "stands_at_eV": 0.0, "r2SCAN": {"without_the_guest": {"stacking": "hexagonal", "neighbours_ang": "3 N at 1.946, 1 N at 1.953", "bader_charge_e": 1.67}, "neighbours_ang": "4 N at 1.929", "move_off_the_site_ang": 0.03, "bader_charge_e": 2.06, "gap_on_a_mesh_that_misses_the_band_edges_eV": 2.85}}], "clean_fault_r2SCAN": {"energy_mJ_per_m2": 25.0, "expansion_along_the_normal_ang": 0.005, "volume_for_each_site_ang3": 11.38}, "perfect_crystal_r2SCAN": {"space_group": "P6_3mc (186)", "unstrained_cell_to_which_the_indices_refer": {"a_ang": 3.184, "b_ang": 3.184, "c_ang": 5.184, "alpha": 90.0, "beta": 90.0, "gamma": 120.0}, "bulk_modulus_at_fixed_shape_and_sites_GPa": 197, "unstrained_gap_eV": 2.37}, "structures_r2SCAN": {"about": "The atoms are those nearest the guest, in Å from it, with z along the fault's normal.", "cell_ang": [[9.551, -5.514, 0.0], [0.0, 11.029, 0.0], [-1.592, 0.919, 23.334]], "at_a_height_of_-0.98_ang": ["Ti 0.000 0.000 0.000", "N 1.584 -0.914 -0.606", "N -1.584 -0.914 -0.606", "N 0.000 1.829 -0.606", "N 0.000 0.000 1.937", "Ga -1.601 -0.925 -2.598", "Ga 1.602 -0.925 -2.599", "Ga 0.000 1.850 -2.598", "N 0.000 0.000 -3.192", "Ga -1.595 -2.787 0.037", "Ga -3.211 0.012 0.037", "Ga 1.616 2.775 0.037", "Ga 3.211 0.012 0.036", "Ga 1.596 -2.787 0.036", "Ga -1.616 2.775 0.037", "Ga 0.000 -1.862 2.635", "Ga 1.612 0.931 2.635", "Ga -1.612 0.931 2.635"], "at_the_reference": ["Ti 0.000 0.000 0.000", "N -1.584 -0.915 -0.611", "N 0.000 0.000 1.929", "N 1.584 -0.915 -0.611", "N 0.000 1.829 -0.611", "Ga -1.601 -0.925 -2.603", "Ga 1.602 -0.925 -2.603", "Ga 0.000 1.849 -2.603", "N 0.000 0.000 -3.197", "Ga 1.616 2.775 0.032", "Ga 3.212 0.012 0.031", "Ga -1.595 -2.787 0.031", "Ga 1.596 -2.787 0.031", "Ga -3.212 0.012 0.031", "Ga -1.616 2.776 0.031", "Ga -1.614 -0.932 2.627", "Ga 1.614 -0.932 2.627", "Ga 0.000 1.864 2.627"]}, "run_times": ["r²SCAN relaxation of the perfect crystal, in the DFT code (4 atoms): 12 s on 8 vCPUs (AMD EPYC).", "r²SCAN relaxation of a fault, with single points of it and of the perfect crystal, in the DFT code, 2 runs (18 to 38 atoms): 34 to 127 s each on 16 vCPUs (AMD EPYC).", "a search of a guest's sites and forms on the learned potential PET-MAD (216 atoms): 87 s on 16 vCPUs (Intel Xeon).", "r²SCAN runs of the wide cell without a guest, in the DFT code, 2 runs (216 atoms): 59 to 105 s each on 16 vCPUs (AMD EPYC, Intel Xeon).", "r²SCAN relaxation and single point of a guest at one site, in the DFT code, 6 runs (216 atoms): 467 to 1,347 s each on 16 vCPUs (Intel Xeon).", "HSE06 single points on r²SCAN's structures, in the DFT code (216 atoms): 4,123 s on 32 vCPUs (AMD EPYC 9755).", "PBEsol search for the perfect crystal's volume, in the DFT code (4 atoms): 4 s on 8 vCPUs (AMD EPYC).", "PBEsol single points on r²SCAN's structures, in the DFT code, 4 runs (216 atoms): 197 to 345 s each on 16 vCPUs (AMD EPYC 9755, Intel Xeon 6975P-C)."]}